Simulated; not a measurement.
{"title": "Diffusion of C through W, as an interstitial", "series": ["C in elemental metals, between the sites", "Light impurities in W, between the sites"], "method": "Plane-wave PAW DFT in VASP 6.6.1, in a neutral periodic cell of the ideal crystal, of fixed size, with no spin–orbit coupling. The supercells have no spin, though PBEsol tested the guest's main structures for a moment. The learned potentials PET-OMat-S 1.0 and PET-MAD-S 1.6 proposed structures and shaped the optimiser's steps, and give none of the values. r²SCAN relaxed them with quicker settings: a coarse 2×2×2 k-mesh, a smearing of 0.2 eV, a cutoff of 400 eV, and softer PAW datasets, some with fewer semicore shells. Those also gave the guest's force constants, by central differences with the host held still. Its final energies are single points at 500 eV, with the recommended or harder datasets, on a 5×5×5 mesh in the coarse mesh's density (Harris's energy), extrapolated from a smearing of 0.1 eV to none. For those each structure was given any symmetry that it had within 0.1 Å, and stretched to those datasets' lattice, which was relaxed at 800 eV. r²SCAN+rVV10, PBEsol and RPBE gave single points at those structures on the coarse mesh, stretched to each one's own lattice (for r²SCAN+rVV10 only to first order, by the pressure), and take r²SCAN's correction for the mesh and its force constants. Each relaxed its own gases and elements.", "search": "Between them the potentials found 2 forms and tried 30 paths. r²SCAN's runs on those that could matter numbered 2 for single points, 1 for relaxations and 1 for searches for saddles. Each new saddle that converged was followed down to its ends. Twenty random cases were searched again, harder and from another seed but with the same potentials. They gave no path that was over 0.02 eV (1%) lower. The guest may push out a host atom that stays near, but the crystal has no other defect. In a real film, grain boundaries are often much faster than the lattice.", "definitions": "A migration barrier is the highest saddle of the lowest path found on which the guest can travel without end in those directions, over its lowest form. Directions are on the conventional cell's three axes. The diffusivity is a lone interstitial's, from harmonic transition-state theory for each hop found, summed over the crystal's network of them. It counts only the guest's own vibrations, and leaves out the host's, tunnelling, recrossing, expansion, melting and changes of phase. The theory fails where a barrier is under a few kT, and an error of 0.1 eV is 0.75 decades at 400 °C. The activation energy and D₀ are those of the tangent to ln D against 1/kT. The permeability is the interstitials' steady flux times a film's thickness, with 1 bar of each named gas on one side and no guest on the other. It assumes a dilute solution, surfaces in equilibrium with the gases, and that no compound of the guest forms, so under a reactive gas it's only a coefficient, to be scaled down to the guest's real activity. A relaxation volume is the defect's swelling of the crystal at a fixed shape: the rise in the cell's pressure times its volume, over the bulk modulus for an even scaling of the perfect crystal. A free crystal's can differ much where the crystal is anisotropic or its atoms shift under pressure, and a small one even in sign. The strain energy is roughly what the even swelling would release, and hasn't been taken off.", "known_errors": "The main method was set against measurements of B, C, N or O in metals, few of which are the metals of chips: 17 activation energies were off by 11% on average (0.16 eV, at worst 0.59, and 8 too high), and their changes between hosts by 43%, with the right sign in 26 of the 27 large ones; 14 diffusivities were off by 1.3 decades on average (at worst 2.8, and 2 too high). That missed our marks for the diffusivities. Any other quantity here is unchecked. In tests, a still finer mesh moved barriers by up to 0.04 eV (3%) in eight cases, harder datasets at 600 eV by up to 0.01 eV (1%) in six, and a self-consistent density by as much in five. The fine mesh's own correction can be 0.2 eV (about 10%), so the path that the coarse one chose may not be quite the lowest. The cell's size wasn't tested. Relaxation volumes come from the coarse mesh, and were up to 12% off for five interstitials, and probably about 20% for copper's vacancy, though one doubtful test gave 50%. A hop that seemed to lie well under the highest had only one single point, which can miss its top.", "host": {"name": "W", "structure": "body-centred cubic", "space_group": "Im-3m (229)", "r²SCAN lattice constants, Å": [3.173, 3.173, 3.173], "r²SCAN bulk modulus, under a uniform stretch with no relaxation, GPa": 321, "supercell": "108 sites, about 13 Å or more from their images"}, "traps": "In r²SCAN, a vacancy binds this guest by 2.09 eV. Such traps lower the effective diffusivity, but not the steady permeation by interstitials.", "values": {"migration barrier in all three dimensions, eV": {"static": {"r²SCAN": 1.62, "r²SCAN+rVV10": 1.64, "PBEsol": 1.53, "RPBE": 1.47}, "with zero-point energies": {"r²SCAN": 1.58, "r²SCAN+rVV10": 1.6, "PBEsol": 1.48, "RPBE": 1.43}}, "agreement": "r²SCAN, r²SCAN+rVV10, PBEsol and RPBE put the lowest static barrier from 1.47 to 1.64 eV, a spread of 10% of r²SCAN's value.", "diffusivity": {"log₁₀ D, with D in m²/s": {"100 °C": {"r²SCAN": -28.3, "r²SCAN+rVV10": -28.5, "PBEsol": -27.0, "RPBE": -26.3}, "400 °C": {"r²SCAN": -18.6, "r²SCAN+rVV10": -18.8, "PBEsol": -17.9, "RPBE": -17.5}, "800 °C": {"r²SCAN": -14.1, "r²SCAN+rVV10": -14.2, "PBEsol": -13.7, "RPBE": -13.4}}, "activation energy at 400 °C, eV": {"r²SCAN": 1.61, "r²SCAN+rVV10": 1.63, "PBEsol": 1.51, "RPBE": 1.46}, "log₁₀ D₀ at 400 °C, with D₀ in m²/s": {"r²SCAN": -6.6, "r²SCAN+rVV10": -6.6, "PBEsol": -6.6, "RPBE": -6.6}}, "log₁₀ of the permeability, in atoms m⁻¹ s⁻¹": {"under CH₄ and H₂": {"100 °C": {"r²SCAN": -34.2, "r²SCAN+rVV10": -33.3, "PBEsol": -32.0, "RPBE": -31.6}, "400 °C": {"r²SCAN": -6.6, "r²SCAN+rVV10": -6.1, "PBEsol": -5.4, "RPBE": -5.2}, "800 °C": {"r²SCAN": 6.5, "r²SCAN+rVV10": 6.8, "PBEsol": 7.2, "RPBE": 7.3}}}}, "the lowest form, in r²SCAN": {"form": "The guest lies 1.59 Å from the nearest site, which is one of W.", "guest's nearest atoms' distances, Å": {"W": [1.93, 1.93, 2.2, 2.2, 2.2, 2.2]}, "guest's Bader charge, e": -1.65, "guest's Bader volume, Å³": 8.7, "quanta of the guest's vibrations, meV": [67, 67, 126], "relaxation volume, Å³": 8.5, "strain energy of the fixed cell, eV": 0.04, "atoms around the guest (x y z from it, Å)": "W -1.93 0.00 0.00; W 1.93 0.00 0.00; W 0.00 -1.56 -1.56; W 0.00 1.56 1.56; W 0.00 -1.56 1.56; W 0.00 1.56 -1.56; W 1.61 -3.17 0.00; W 1.61 0.00 3.17"}, "the highest saddle for travel in all three dimensions, in r²SCAN": {"on a hop in which": "the guest moves 1.59 Å", "form": "The guest lies 1.77 Å from the nearest site, which is one of W.", "guest's nearest atoms' distances, Å": {"W": [1.99, 1.99, 1.99, 1.99]}, "guest's Bader charge, e": -1.45, "guest's Bader volume, Å³": 8.9, "quanta of the guest's vibrations across the path, meV": [88, 88], "relaxation volume, Å³": 9.5, "strain energy of the fixed cell, eV": 0.05, "atoms around the guest (x y z from it, Å)": "W 0.00 -1.82 -0.80; W -1.82 0.00 0.80; W 0.00 1.82 -0.80; W 1.82 0.00 0.80; W 0.00 1.58 2.35; W 0.00 -1.58 2.35; W 1.58 0.00 -2.35; W -1.58 0.00 -2.35"}, "path": {"about": "These hops can be repeated without end, with any steps between forms that differ by under 0.35 Å, which are taken to have no barrier and aren't listed. Energies here are r²SCAN's with the quicker settings, which can be 0.1 eV or more off, over form A, which is the lowest. A form with no energy wasn't fully relaxed in DFT, and its shape may be a learned potential's.", "forms": {"A": {"energy, eV": 0.0, "form": "The guest lies 1.59 Å from the nearest site, which is one of W.", "guest's nearest atoms' distances, Å": {"W": [1.93, 1.93, 2.2, 2.2, 2.2, 2.2]}}}, "hops": [{"from": "A", "to": "A", "in which": "the guest moves 1.59 Å", "top, eV": 1.64}]}, "run_times": ["a perfect crystal, relaxed in r²SCAN in VASP, 4 runs (1 to 2 atoms): 56 to 120 s each on 32 vCPUs (AMD EPYC).", "a perfect crystal, relaxed in PBEsol in VASP, 3 runs (1 to 2 atoms): 42 to 55 s each on 32 vCPUs (AMD EPYC).", "a perfect crystal, relaxed in RPBE in VASP, 3 runs (1 to 2 atoms): 35 to 168 s each on 32 vCPUs (AMD EPYC, Intel Xeon).", "a perfect crystal, relaxed in r²SCAN+rVV10 in VASP, 3 runs (1 to 2 atoms): 68 to 73 s each on 32 vCPUs (AMD EPYC).", "a reference gas, relaxed in r²SCAN in VASP, with its vibrations, 2 runs (2 to 5 atoms): 197 to 443 s each on 16 vCPUs (AMD EPYC).", "a reference gas, relaxed in PBEsol in VASP, with its vibrations, 2 runs (2 to 5 atoms): 195 to 223 s each on 16 vCPUs (AMD EPYC).", "a reference gas, relaxed in RPBE in VASP, with its vibrations, 2 runs (2 to 5 atoms): 90 to 269 s each on 16 vCPUs (AMD EPYC, Intel Xeon).", "a reference gas, relaxed in r²SCAN+rVV10 in VASP, with its vibrations, 2 runs (2 to 5 atoms): 550 to 2,214 s each on 16 vCPUs (AMD EPYC).", "single points in r²SCAN and r²SCAN+rVV10 in VASP, with Bader charges by critic2, and r²SCAN's levels on the fine mesh, 3 runs (108 to 109 atoms): 3,841 to 8,720 s each on 32 vCPUs (AMD EPYC, Intel Xeon).", "a PBEsol single point in VASP, on the coarse mesh, 3 runs (108 to 109 atoms): 830 to 1,577 s each on 16 vCPUs (AMD EPYC, Intel Xeon).", "a RPBE single point in VASP, on the coarse mesh, 3 runs (108 to 109 atoms): 1,364 to 2,416 s each on 16 vCPUs (AMD EPYC).", "a search for forms and paths with the learned potential PET-OMat-S 1.0, which only proposes structures (109 atoms): 320 s on 8 vCPUs (AMD EPYC).", "a search for forms and paths with the learned potential PET-MAD-S 1.6, which only proposes structures (109 atoms): 428 s on 8 vCPUs (AMD EPYC).", "the choice of the next runs, with any further paths from the learned potential PET-OMat-S 1.0, 3 runs: 2 s each on 4 vCPUs (AMD EPYC).", "a r²SCAN single point in VASP, to screen a proposed structure, 2 runs (109 atoms): 1,321 to 1,383 s each on 16 vCPUs (AMD EPYC).", "a r²SCAN relaxation in VASP, with the guest's force constants (109 atoms): 3,608 s on 32 vCPUs (AMD EPYC).", "a r²SCAN search for a saddle in VASP, with the guest's force constants and a descent to its ends (109 atoms): 10,673 s on 32 vCPUs (AMD EPYC).", "PBEsol single points in VASP, with and without spin, 2 runs (109 atoms): 2,289 to 4,254 s each on 16 vCPUs (Intel Xeon)."]}